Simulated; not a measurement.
{"formula": "Ba4YRe2O12", "space_group": "R-3m", "property": "band gap", "method": {"name": "HSE06, without phonons or spin–orbit coupling", "program": "dft", "known_error": "We have no test on such magnets, and in our tests on 44 magnetic insulators of 3d metals HSE06 missed the measured gap by 0.7 eV on average."}, "notes": ["HSE06 with spin–orbit coupling isn't set up here for magnets.", "Spin–orbit coupling, which is left out, may change this gap.", "An atomic sphere holds only a third to three quarters of a 4d or 5d ion's spin.", "Coordinates of k are in the reciprocal axes of the conventional cell.", "The remaining notes are on the crystal's structure and ground state.", "Without a U, r²SCAN can turn an insulating oxide or halide with moments into a metal.", "r²SCAN can give a metal moments that are too large, or that the real one lacks, and can choose the wrong order."], "caution": "Some of these results are doubtful; see the notes after them.", "values": {"band_gap_eV": 0.22, "gap_type": "direct", "valence_top_at": "zone-boundary point k = (0.5, 0, 0.5)", "conduction_bottom_at": "zone-boundary point k = (0.5, 0, 0.5)", "least_direct_gap_eV": 0.22, "band_gap_with_spin_orbit_eV": null, "sizes_of_the_largest_moments_within_atomic_spheres_μB": {"Re": 0.22}}, "structure": {"cell": {"a": 5.833, "c": 28.207}, "sites": [["Ba", "6c", 0, 0, 0.134], ["Ba", "6c", 0, 0, 0.2885], ["Y", "3a", 0, 0, 0], ["Re", "6c", 0, 0, 0.4219], ["O", "18h", 0.1536, 0.8464, 0.6212], ["O", "18h", 0.1562, 0.8438, 0.455]], "relaxed_in": "r²SCAN", "starting_structure": "a guess, made by putting other elements into another crystal's structure, and relaxing or resizing it with learned potentials"}, "ground_state": {"method": "r²SCAN", "program": "dft", "energy_above_hull_meV_per_atom": 0, "band_gap_eV": 0.0, "band_gap_with_spin_orbit_eV": 0.0, "magnetic_order": "ferromagnetic"}, "notes_on_the_results": {"notes": ["Both edges belong to the majority spin.", "HSE06 can hold up moments and open a false gap in a compound of a 4d or 5d metal that is really a metal, as many ruthenates and molybdates are.", "The remaining notes are on the crystal's structure and ground state.", "The Re ions lie on a symmetry axis and, by a rough count from the net moment, may have their d level partly filled. Uniform strains that split it led to no clearly lower state, but no run started from a Jahn–Teller distortion that alternates from ion to ion. So r²SCAN could have missed a gap that needs such a distortion, or an order of the orbitals or charges.", "The ground state's Fermi level lies about 0.2 eV above a gap of about 2.4 eV, with 1 electron between them for every 19 atoms.", "Spin–orbit coupling takes the ground state's density of states at the Fermi level from 0.28 to 0.33 per eV per atom."]}, "run_times": {"this_property": ["HSE06 single point with band energies, 2 runs (19 atoms, 64 k-points, spin-polarised): 66 s (bands at 10 k-points) and 1.8 min (bands at 6 k-points) on 16 vCPUs.", "HSE06 single point with band energies (19 atoms, 64 k-points, bands at 10 k-points, spin-polarised): 56 s on 32 vCPUs (Intel Xeon).", "PBEsol+U single point, 5 runs (19 atoms, 16 k-points, spin-polarised): 11 s to 3.6 min each on 4 vCPUs (Intel Xeon), summing to 8.2 min.", "PBEsol+U search for the lowest filling of the orbitals (19 atoms, 16 k-points, spin-polarised, light settings): 6.8 min on 4 vCPUs (Intel Xeon).", "PBEsol+U single point, 2 runs (19 atoms, 16 k-points, spin-polarised): 11 to 21 s each on 4 vCPUs (Intel Xeon).", "Together these used 2.3 vCPU-hours."]}}